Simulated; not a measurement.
{"material": "Pnma Cd₂GeAs₄(001) on P2₁/c La₂SiO₅(100)", "family": "junctions of semiconductors and insulators", "design": {"substrate": "La2SiO5", "film": "Cd2GeAs4", "fit": 1}, "method": "One abrupt interface between two stoichiometric slabs in vacuum, at 0 K, with the film strained to the substrate. Indices are on the axes of each space group's standard setting. Each crystal was relaxed beforehand in r²SCAN+rVV10 in VASP. The learned potential PET-MAD ranked its faces and endings, and with D3 chose the arrangement, and but for magnetic metals and some other magnets set the film's thinning and inner displacements and each slab's far face, which DFT holds as they are. r²SCAN+rVV10 in our DFT code (PAW, 480 eV, dipole correction) relaxed up to 6 Å on each side of the interface, and the same atoms of each slab alone, for up to three pairs of endings. The values are those of the pair with the highest work of separation less the cost of its two cuts, which is the potential's less what the bare slabs gain in DFT. Band edges are those of the unstrained bulk crystals in HSE06, plus any spin–orbit shift, lined up by the atoms' potentials in each slab's middle, and followed to the interface along any field there. The spin–orbit shifts of La₂SiO₅ and Cd₂GeAs₄ are from r²SCAN in VASP.", "check_against_measurements": {"summary": "The valence offsets were compared with published measurements on 103 pairs, whatever face was measured, and the conduction offsets on 40, many of them derived from measured gaps. They were 0.91 and 0.93 eV off (root mean square). Half of the valence offsets were within 0.38 eV, but 19 missed by over 1 eV, and the worst by 3.9 eV. Sorted afterwards, those with a face that is said to be made neutral by a partly filled plane, or with a warning of a field, did no better than predicting no change, and those with a gap of over 6 eV were about 1.2 eV off. The work and the dipole are unchecked. About a fifth of the library was added after this comparison: most of its magnets, ordered alloys and semimetals, every crystal of over 24 atoms, and those with Pr, Nd or a noble gas.", "properties": {"valence offset": {"bar": "missed, with a mean error in a change of 0.92 eV, against a bar of 0.35 and 1.76 for predicting no change", "least_change_taken_as_resolved": "0.95 eV"}, "conduction offset": {"bar": "missed, with a mean error in a change of 0.70 eV, against a bar of 0.35 and 1.42 for predicting no change", "least_change_taken_as_resolved": "0.95 eV"}}}, "warnings": ["Only those faces of La₂SiO₅ that have small cells were tried, so it may have one of lower energy.", "Only those faces of Cd₂GeAs₄ that have small cells were tried, so it may have one of lower energy.", "Nothing tests how far the two crystals would react in time, or whether this interface could be grown. Other faces, endings or oxygen contents can give very different values."], "caution": "Some of these results are doubtful; see the notes after them.", "substrate": {"formula": "La2SiO5", "space_group": "P2_1/c", "lattice_lengths_A": [9.279, 7.502, 7.012], "face": "(100)", "cells_in_the_ending": 1, "outer_planes_before_relaxing": "La₂O₂, O₂ at 0.4 Å, Si₂O₂ at 1.0 Å, O₄ at 2.6 Å", "on_the_relaxed_bare_face": "each element's outermost atom lies at a depth of 0.0 Å for O, 0.1 Å for La and 0.6 Å for Si", "hse06_gap_eV": 6.24, "r2scan_rvv10_gap_without_spin_orbit_coupling_eV": 5.07, "spin_orbit_coupling_included": true, "bare_ionisation_energy_eV": 6.04, "bare_electron_affinity_eV": -0.2}, "film": {"formula": "Cd2GeAs4", "space_group": "Pnma", "lattice_lengths_A": [7.23, 7.416, 12.73], "face": "(001)", "cells_in_the_ending": 1, "outer_planes_before_relaxing": "As₂, Cd₂ at 0.6 Å, GeAs at 1.2 Å, As at 1.7 Å", "on_the_relaxed_bare_face": "each element's outermost atom lies at a depth of 0.0 Å for As, 1.1 Å for Cd and 1.3 Å for Ge", "note": "The lattice lengths are the unstrained crystal's, and the bare levels the strained film's.", "hse06_gap_eV": 0.73, "r2scan_rvv10_gap_without_spin_orbit_coupling_eV": 0.57, "spin_orbit_coupling_included": true, "bare_ionisation_energy_eV": 4.79, "bare_electron_affinity_eV": 4.06}, "fit": "1 cell of Cd₂GeAs₄(001) on 1 of La₂SiO₅(100), with [100] along [001], in 52.6 Å² and 152 atoms; the film is strained by +1.1% and −3.0% in the plane and +1.1% along its normal", "values": {"valence_offset_eV": 2.48, "conduction_offset_eV": -3.03, "work_of_separation_J_per_m2": 0.51, "shortest_distance_across_A": 2.23, "interface_dipole_eV": 1.23, "alignment": "straddling (type I), with the lower conduction edge in Cd₂GeAs₄ and the higher valence edge in Cd₂GeAs₄"}, "standard_errors": {}, "definitions": {"valence_offset_eV": "The film's valence edge less the substrate's.", "conduction_offset_eV": "The film's conduction edge less the substrate's.", "work_of_separation_J_per_m2": "The energy to part the interface into two relaxed slabs, with the film still strained.", "shortest_distance_across_A": "The shortest distance between an atom of the substrate and one of the film.", "interface_dipole_eV": "How far joining raises the film's levels against the substrate's, from where a common vacuum level puts them."}, "search": ["the learned potential PET-MAD, with D3's dispersion, relaxed 32 placings, and has a work of separation of 0.54 J/m² for this one", "La₂SiO₅ ends, before relaxing and in one cell of its face, in La₂O₂, O₂ at 0.4 Å, Si₂O₂ at 1.0 Å, O₄ at 2.6 Å", "Cd₂GeAs₄ ends, before relaxing and in one cell of its face, in As₂, Cd₂ at 0.6 Å, GeAs at 1.2 Å, As at 1.7 Å"], "other_endings": [], "bonding": "shortest distance across 2.23 Å (Cd–O, the film's atom first); contacts within 1.17 times their covalent radii and 0.7 Å of both atoms' shortest: Cd–O 1.9 per nm² at 2.23 Å, As–La 5.7 per nm² at 3.22–3.70 Å, Cd–La 1.9 per nm² at 3.72 Å", "structure": {"cell_A": [[7.012, 0.0, 0.0], [0.0, 7.502, 0.0], [0.0, 0.0, 64.0]], "symbols": "O O La La O O Si Si O O O O O O La La La La O O O O O O Si Si O O La La O O O O La La O O Si Si O O O O O O La La La La O O O O O O Si Si O O La La O O O O La La O O Si Si O O O O O O La La La La O O O O O O Si Si O O La La O O As As Cd Cd Ge As As As As Ge Cd Cd As As As As Cd Cd Ge As As As As Ge Cd Cd As As As As Cd Cd Ge As As As As Ge Cd Cd As As As As Cd Cd Ge As As As As Ge Cd Cd As As", "substrate_atoms": 96, "positions_from_the_learned_potential_A": [[3.19, 2.06, 6.8], [6.69, 1.68, 6.81], [3.08, 4.42, 6.78], [6.58, 6.83, 6.77], [5.38, 4.18, 6.76], [1.88, 7.06, 6.75], [3.0, 0.57, 7.39], [6.5, 3.17, 7.39], [0.81, 4.18, 7.42], [4.32, 7.07, 7.42], [2.75, 0.82, 9.03], [6.26, 2.93, 9.03], [3.13, 4.63, 9.03], [6.64, 6.61, 9.03], [0.79, 4.69, 9.91], [4.3, 6.56, 9.91], [4.02, 2.74, 10.16], [0.52, 1.01, 10.15], [1.76, 2.82, 11.04], [5.26, 0.93, 11.04], [2.02, 6.49, 11.11], [5.53, 4.76, 11.11], [4.12, 3.22, 12.62], [0.61, 0.53, 12.62], [1.83, 6.92, 12.67], [5.33, 4.34, 12.67], [6.6, 3.47, 13.25], [3.09, 0.28, 13.25], [1.92, 2.6, 13.47], [5.43, 1.15, 13.47], [1.59, 5.65, 13.63], [5.09, 5.61, 13.63], [0.29, 1.86, 15.26], [3.79, 1.89, 15.26], [6.96, 4.91, 15.42], [3.46, 6.35, 15.42], [2.29, 4.03, 15.63], [5.79, 7.22, 15.63], [0.05, 0.58, 16.21], [3.55, 3.17, 16.21], [4.77, 4.28, 16.26], [1.26, 6.97, 16.26], [6.86, 0.99, 17.79], [3.36, 2.76, 17.79], [0.12, 4.7, 17.84], [3.62, 6.55, 17.84], [4.86, 4.69, 18.74], [1.36, 6.57, 18.74], [1.06, 2.82, 18.94], [4.57, 0.94, 18.94], [5.81, 2.8, 19.83], [2.3, 0.95, 19.83], [6.07, 6.51, 19.89], [2.57, 4.74, 19.89], [1.16, 3.22, 21.41], [4.66, 0.53, 21.41], [5.88, 6.92, 21.46], [2.37, 4.34, 21.46], [3.64, 3.47, 22.04], [0.13, 0.28, 22.04], [5.97, 2.6, 22.26], [2.47, 1.15, 22.26], [5.64, 5.65, 22.42], [2.13, 5.61, 22.42], [4.34, 1.86, 24.05], [0.83, 1.89, 24.05], [4.0, 4.91, 24.21], [0.5, 6.35, 24.21], [6.34, 4.03, 24.43], [2.83, 7.22, 24.43], [4.1, 0.58, 25.0], [0.59, 3.17, 25.0], [1.8, 4.28, 25.06], [5.31, 6.97, 25.06], [3.86, 0.99, 26.57], [0.44, 2.71, 26.55], [4.1, 4.76, 26.61], [0.7, 6.62, 26.65], [1.88, 4.76, 27.53], [5.38, 6.55, 27.6], [5.11, 2.82, 27.62], [1.62, 0.96, 27.82], [2.9, 2.89, 28.65], [6.31, 1.02, 28.57], [3.15, 6.63, 28.88], [6.56, 4.57, 28.32], [5.33, 3.39, 30.27], [1.54, 0.49, 30.32], [2.95, 7.13, 30.46], [6.45, 4.56, 29.98], [0.9, 4.1, 30.47], [3.95, 0.85, 30.96], [2.99, 3.28, 30.88], [6.28, 0.78, 30.87], [3.07, 5.84, 31.44], [5.94, 6.08, 30.21], [3.89, 2.27, 57.25], [3.9, 6.18, 57.24], [6.25, 6.15, 56.13], [6.25, 2.3, 56.14], [3.24, 4.23, 55.92], [2.86, 0.47, 55.91], [0.87, 4.22, 55.36], [6.5, 0.48, 54.18], [4.49, 4.22, 53.77], [4.13, 0.47, 53.78], [0.75, 5.87, 53.14], [0.75, 2.59, 53.14], [3.32, 2.44, 52.58], [3.32, 6.01, 52.58], [6.83, 2.43, 50.65], [6.83, 6.02, 50.65], [4.24, 5.96, 50.1], [4.24, 2.49, 50.09], [0.68, 0.47, 49.44], [0.97, 4.23, 49.44], [3.01, 0.47, 48.87], [4.26, 4.23, 47.95], [6.3, 0.47, 47.39], [6.59, 4.23, 47.38], [3.03, 6.25, 46.73], [3.03, 2.2, 46.73], [0.43, 2.27, 46.18], [0.44, 6.18, 46.18], [3.94, 2.27, 44.22], [3.94, 6.18, 44.22], [6.54, 6.25, 43.66], [6.53, 2.21, 43.66], [3.09, 4.23, 43.01], [2.8, 0.47, 43.0], [0.75, 4.23, 42.44], [6.52, 0.48, 41.52], [4.47, 4.22, 40.96], [4.19, 0.48, 40.95], [0.74, 5.96, 40.3], [0.73, 2.5, 40.3], [3.33, 2.42, 39.74], [3.33, 6.03, 39.75], [6.83, 2.51, 37.81], [6.83, 6.06, 37.82], [4.26, 5.82, 37.28], [4.25, 2.42, 37.24], [0.68, 0.53, 36.67], [0.99, 4.3, 36.6], [3.02, 0.34, 36.09], [4.3, 4.35, 35.0], [6.35, 0.62, 34.62], [6.67, 4.37, 34.52], [2.89, 6.21, 33.66], [2.82, 2.3, 34.42], [0.46, 2.42, 33.32], [0.3, 6.33, 33.27]], "relaxed_positions_A": [[3.19, 2.06, 6.8], [6.69, 1.68, 6.81], [3.08, 4.42, 6.78], [6.58, 6.83, 6.77], [5.38, 4.18, 6.76], [1.88, 7.06, 6.75], [3.0, 0.57, 7.39], [6.5, 3.17, 7.39], [0.81, 4.18, 7.42], [4.32, 7.07, 7.42], [2.75, 0.82, 9.03], [6.26, 2.93, 9.03], [3.13, 4.63, 9.03], [6.64, 6.61, 9.03], [0.79, 4.69, 9.91], [4.3, 6.56, 9.91], [4.02, 2.74, 10.16], [0.52, 1.01, 10.15], [1.76, 2.82, 11.04], [5.26, 0.93, 11.04], [2.02, 6.49, 11.11], [5.53, 4.76, 11.11], [4.12, 3.22, 12.62], [0.61, 0.53, 12.62], [1.83, 6.92, 12.67], [5.33, 4.34, 12.67], [6.6, 3.47, 13.25], [3.09, 0.28, 13.25], [1.92, 2.6, 13.47], [5.43, 1.15, 13.47], [1.59, 5.65, 13.63], [5.09, 5.61, 13.63], [0.29, 1.86, 15.26], [3.79, 1.89, 15.26], [6.96, 4.91, 15.42], [3.46, 6.35, 15.42], [2.29, 4.03, 15.63], [5.79, 7.22, 15.63], [0.05, 0.58, 16.21], [3.55, 3.17, 16.21], [4.77, 4.28, 16.26], [1.26, 6.97, 16.26], [6.86, 0.99, 17.79], [3.36, 2.76, 17.79], [0.12, 4.7, 17.84], [3.62, 6.55, 17.84], [4.86, 4.69, 18.74], [1.36, 6.57, 18.74], [1.06, 2.82, 18.94], [4.57, 0.94, 18.94], [5.81, 2.8, 19.83], [2.3, 0.95, 19.83], [6.07, 6.51, 19.89], [2.57, 4.74, 19.89], [1.16, 3.22, 21.41], [4.66, 0.53, 21.41], [5.88, 6.92, 21.46], [2.37, 4.34, 21.46], [3.64, 3.47, 22.04], [0.13, 0.28, 22.04], [5.97, 2.6, 22.26], [2.47, 1.15, 22.26], [5.64, 5.65, 22.42], [2.13, 5.61, 22.42], [4.34, 1.86, 24.05], [0.83, 1.89, 24.05], [4.0, 4.91, 24.21], [0.5, 6.35, 24.21], [6.34, 4.03, 24.43], [2.83, 7.22, 24.43], [4.1, 0.58, 25.0], [0.59, 3.17, 25.0], [1.8, 4.28, 25.06], [5.31, 6.97, 25.06], [3.86, 0.98, 26.58], [0.45, 2.72, 26.57], [4.11, 4.76, 26.64], [0.7, 6.62, 26.68], [1.87, 4.75, 27.51], [5.38, 6.55, 27.59], [5.12, 2.83, 27.62], [1.63, 0.95, 27.83], [2.9, 2.9, 28.65], [6.31, 1.02, 28.57], [3.16, 6.64, 28.92], [6.56, 4.58, 28.36], [5.31, 3.4, 30.3], [1.56, 0.52, 30.35], [2.95, 7.14, 30.5], [6.44, 4.57, 30.02], [0.86, 4.07, 30.56], [3.95, 0.83, 31.05], [2.98, 3.26, 30.88], [6.28, 0.82, 30.85], [3.03, 5.84, 31.49], [5.94, 6.08, 30.27], [3.92, 2.29, 57.38], [3.93, 6.2, 57.38], [6.28, 6.17, 56.26], [6.28, 2.31, 56.27], [3.26, 4.24, 56.05], [2.89, 0.49, 56.05], [0.9, 4.24, 55.49], [6.53, 0.49, 54.31], [4.52, 4.24, 53.91], [4.16, 0.49, 53.92], [0.78, 5.88, 53.28], [0.78, 2.61, 53.27], [3.35, 2.46, 52.71], [3.35, 6.03, 52.72], [6.86, 2.44, 50.78], [6.86, 6.04, 50.78], [4.27, 5.98, 50.23], [4.27, 2.51, 50.23], [0.71, 0.49, 49.58], [0.99, 4.24, 49.57], [3.04, 0.49, 49.01], [4.28, 4.25, 48.09], [6.33, 0.49, 47.53], [6.62, 4.24, 47.52], [3.05, 6.27, 46.87], [3.06, 2.22, 46.87], [0.46, 2.29, 46.32], [0.46, 6.2, 46.31], [3.97, 2.29, 44.35], [3.97, 6.19, 44.35], [6.56, 6.27, 43.8], [6.56, 2.22, 43.8], [3.11, 4.24, 43.15], [2.83, 0.49, 43.14], [0.78, 4.24, 42.58], [6.55, 0.5, 41.66], [4.5, 4.24, 41.09], [4.22, 0.49, 41.09], [0.77, 5.97, 40.44], [0.76, 2.52, 40.43], [3.36, 2.44, 39.88], [3.36, 6.04, 39.88], [6.85, 2.53, 37.93], [6.83, 6.03, 37.96], [4.25, 5.77, 37.37], [4.25, 2.5, 37.33], [0.72, 0.51, 36.82], [0.98, 4.3, 36.7], [3.06, 0.35, 36.23], [4.31, 4.35, 35.06], [6.37, 0.6, 34.78], [6.68, 4.36, 34.6], [2.92, 6.23, 33.68], [2.85, 2.24, 34.46], [0.44, 2.35, 33.42], [0.29, 6.35, 33.35]], "largest_force_eV_per_A": 0.061}, "notes_on_the_results": {"warnings": ["The comparison with measurements had no search of the whole zone, and took every spin–orbit shift from r²SCAN, so it doesn't test how the edges of Cd₂GeAs₄ are found here."]}, "run_times": ["structure search with the learned potential PET-MAD and D3 (152 atoms): 322 s on 16 vCPUs (Intel Xeon).", "r²SCAN+rVV10 potentials and edges of a bulk crystal in our DFT code, 2 runs (28 to 32 atoms): 19 to 20 s each on 16 vCPUs (AMD EPYC, Intel Xeon).", "HSE06 band edges of a bulk crystal in our DFT code, 2 runs (28 to 32 atoms): 12 to 53 s each on 60 vCPUs (AMD EPYC).", "r²SCAN+rVV10 relaxation of a slab in our DFT code, 3 runs (56 to 152 atoms): 60 to 1,119 s each on 16 vCPUs (Intel Xeon).", "r²SCAN+rVV10 single point of a slab in our DFT code, 3 runs (56 to 152 atoms): 82 to 372 s each on 16 vCPUs (AMD EPYC, Intel Xeon).", "HSE06 band edges of La₂SiO₅, at listed points and over the zone, in our DFT code (32 atoms): 32 s on 16 vCPUs (AMD EPYC).", "HSE06 band edges of Cd₂GeAs₄, at listed points and over the zone, in our DFT code (28 atoms): 30 s on 16 vCPUs (AMD EPYC)."]}